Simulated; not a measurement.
{"material": "Pm-3m Pd₃Sn(100) on C2/m As₂Te₃(100)", "family": "metals on semiconductors and insulators", "design": {"substrate": "As2Te3", "film": "Pd3Sn", "fit": 1}, "method": "One abrupt interface between two stoichiometric slabs in vacuum, at 0 K, with the film strained to the substrate. Indices are on the axes of each space group's standard setting. Each crystal was relaxed beforehand in r²SCAN+rVV10 in VASP. The learned potential PET-MAD ranked its faces and endings, and with D3 chose the arrangement, and but for magnetic metals and some other magnets set the film's thinning and inner displacements and each slab's far face, which DFT holds as they are. r²SCAN+rVV10 in our DFT code (PAW, 480 eV, dipole correction) relaxed up to 6 Å on each side of the interface, and the same atoms of each slab alone, for up to three pairs of endings. The values are those of the pair with the highest work of separation less the cost of its two cuts, which is the potential's less what the bare slabs gain in DFT. Band edges are those of the unstrained bulk crystals in HSE06, plus any spin–orbit shift from r²SCAN in VASP, lined up by the atoms' potentials in each slab's middle, and followed to the interface along any field there.", "check_against_measurements": {"summary": "The barriers were compared with published measurements on 249 pairs, whatever face was measured and with a pair's two barriers related by its measured gap, and were 0.45 eV off for electrons and 0.53 for holes (root mean square), with the largest misses on wide gaps. Their differences between two substrates under one metal beat predicting none, though for electrons only narrowly without the gaps of over 5 eV, but those between two metals on one substrate didn't: they were 0.44 eV off against 0.38, though 70% of those measured at 0.2 eV or more had the right sign. The works were compared with those of 62 pairs, mostly from liquid drops on ceramics or glass and then raised by 28% (the median by which the solid metals' calculated surface energies exceed their liquids' measured surface tensions), and were 0.76 J/m² too high on average, most of all on nitrides, SiC and diamond, and their differences were worse than predicting none (1.04 against 0.54 J/m²). The dipole is unchecked. Where two metals' barriers were calculated to differ by 0.65 eV or more, the measured difference was typically a third of that, so a ranking of metals is the calculation's, and may not hold in real contacts. The 25 electron barriers that were calculated at 0.6 eV or less, with 1.5 eV or more for holes, were 0.5 eV too low on average. About a fifth of the library was added after this comparison: most of its magnets, ordered alloys and semimetals, every crystal of over 24 atoms, and those with Pr, Nd or a noble gas. Eleven electron barriers with those metals, seven of them Cr's, were then 0.77 eV off, or 0.43 without Cr on BN, which was 2.2 eV too low. Three more were stopped unfinished.", "properties": {"electron barrier": {"bar": "missed, with an error in a change of substrate of 0.63 eV, against a bar of 0.40 and 1.31 for predicting no change", "least_change_taken_as_resolved": "0.65 eV"}, "hole barrier": {"bar": "missed, with an error in a change of substrate of 0.80 eV, against a bar of 0.40 and 1.71 for predicting no change", "least_change_taken_as_resolved": "0.8 eV"}}, "failed": {"a barrier's change between two metals on one substrate": "an error of 0.44 eV, against a bar of 0.40 and 0.38 for predicting no change", "work of separation": "an error in a change of 1.04 J/m², against a bar of 0.45 and 0.54 for predicting no change"}}, "warnings": ["Spin–orbit coupling may close or invert As₂Te₃'s gap, which these edges don't allow for, so they may be out by a few tenths of an eV.", "Nothing tests whether the two crystals would react, or whether this interface could be grown. Other faces, endings or oxygen contents can give very different values."], "caution": "Some of these results are doubtful; see the notes after them.", "substrate": {"formula": "As2Te3", "space_group": "C2/m", "lattice_lengths_A": [14.653, 4.022, 10.022], "face": "(100)", "cells_in_the_ending": 1, "outer_planes_before_relaxing": "Te, AsTe at 1.3 Å, AsTe at 2.6 Å", "hse06_gap_eV": 0.67, "r2scan_rvv10_gap_without_spin_orbit_coupling_eV": 0.57, "spin_orbit_coupling_included": true, "bare_ionisation_energy_eV": 4.88, "bare_electron_affinity_eV": 4.22}, "film": {"formula": "Pd3Sn", "space_group": "Pm-3m", "lattice_lengths_A": [3.993, 3.993, 3.993], "face": "(100)", "cells_in_the_ending": 1, "outer_planes_before_relaxing": "Pd₂, PdSn at 2.0 Å", "note": "The lattice lengths are the unstrained crystal's, and the bare levels the strained film's.", "bare_work_function_eV": 5.02}, "fit": "5 cells of Pd₃Sn(100) on 2 of As₂Te₃(100), with [010] along [010], in 80.6 Å² and 140 atoms; the film is strained by +0.7% and +0.4% in the plane and −0.5% along its normal", "values": {"electron_barrier_eV": 0.59, "hole_barrier_eV": 0.07, "work_of_separation_J_per_m2": 1.98, "shortest_distance_across_A": 2.4, "interface_dipole_eV": 0.2}, "standard_errors": {"electron_barrier_eV": 0.2, "hole_barrier_eV": 0.2, "interface_dipole_eV": 0.2}, "definitions": {"electron_barrier_eV": "The substrate's conduction edge less the Fermi level.", "hole_barrier_eV": "The Fermi level less the substrate's valence edge.", "work_of_separation_J_per_m2": "The energy to part the interface into two relaxed slabs, with the film still strained.", "shortest_distance_across_A": "The shortest distance between an atom of the substrate and one of the film.", "interface_dipole_eV": "How far joining raises the film's levels against the substrate's, from where a common vacuum level puts them.", "standard_errors": "Rough allowances for tied endings, a field in a slab, charge in r²SCAN's bands or a semimetal's gap on the k-mesh. They aren't statistical, and leave out the method's own error."}, "search": ["the learned potential PET-MAD, with D3's dispersion, relaxed 32 placings of 2 pairs of endings, and has a work of separation of 2.13 J/m² for this one", "As₂Te₃ ends, before relaxing and in one cell of its face, in Te, AsTe at 1.3 Å, AsTe at 2.6 Å", "Pd₃Sn ends, before relaxing and in one cell of its face, in Pd₂, PdSn at 2.0 Å"], "other_endings": [], "bonding": "shortest distance across 2.40 Å (Pd–As, the film's atom first); contacts within 1.17 times their covalent radii and 0.7 Å of both atoms' shortest: Pd–As 9.9 per nm² at 2.40–2.85 Å, Pd–Te 19.8 per nm² at 2.60–2.89 Å", "structure": {"cell_A": [[4.022, 0.0, 0.0], [0.0, 20.045, 0.0], [0.0, 0.0, 53.76]], "symbols": "Te As Te As Te Te As Te As Te Te As Te As Te Te As Te As Te Te As Te As Te Te As Te As Te Te As Te As Te Te As Te As Te Te As Te As Te Te As Te As Te Te As Te As Te Te As Te As Te Te As Te As Te Te As Te As Te Te As Te As Te Te As Te As Te Pd Sn Pd Pd Pd Sn Pd Pd Pd Sn Pd Pd Pd Sn Pd Pd Pd Sn Pd Pd Pd Sn Pd Pd Pd Sn Pd Pd Pd Sn Pd Pd Pd Sn Pd Pd Pd Sn Pd Pd Pd Sn Pd Pd Pd Sn Pd Pd Pd Sn Pd Pd Pd Sn Pd Pd Pd Sn Pd Pd", "substrate_atoms": 80, "positions_from_the_learned_potential_A": [[2.01, 5.13, 6.97], [4.02, 6.5, 8.17], [4.01, 1.83, 8.38], [2.0, 3.48, 9.51], [2.0, 8.78, 9.82], [4.02, 5.36, 10.53], [4.01, 0.61, 10.85], [2.0, 2.27, 11.97], [2.01, 7.55, 12.14], [0.0, 8.96, 13.35], [4.02, 4.61, 14.34], [2.01, 6.02, 15.55], [2.01, 1.3, 15.72], [4.02, 2.95, 16.83], [4.02, 8.18, 17.1], [2.01, 4.8, 17.89], [2.01, 0.01, 18.16], [4.02, 1.66, 19.27], [4.02, 6.96, 19.44], [2.01, 8.37, 20.65], [2.01, 4.02, 21.64], [0.0, 5.43, 22.85], [4.02, 0.71, 23.03], [2.01, 2.36, 24.13], [2.01, 7.59, 24.4], [4.02, 4.21, 25.19], [0.0, 9.44, 25.46], [2.01, 1.07, 26.57], [2.01, 6.37, 26.75], [0.0, 7.78, 27.95], [4.02, 3.43, 28.95], [1.96, 5.23, 30.72], [2.0, 0.03, 29.95], [3.97, 1.95, 31.07], [3.99, 6.69, 31.9], [1.98, 3.37, 32.58], [3.61, 10.2, 33.45], [3.8, 1.49, 35.25], [3.8, 5.26, 35.31], [1.78, 7.78, 34.96], [2.01, 15.15, 6.97], [4.02, 16.53, 8.17], [4.01, 11.85, 8.38], [2.0, 13.51, 9.51], [2.0, 18.8, 9.82], [4.02, 15.39, 10.53], [4.01, 10.63, 10.85], [2.0, 12.29, 11.97], [2.01, 17.58, 12.14], [0.0, 18.98, 13.35], [4.02, 14.64, 14.34], [2.01, 16.04, 15.55], [2.01, 11.32, 15.72], [4.02, 12.97, 16.83], [4.02, 18.2, 17.1], [2.01, 14.82, 17.89], [2.01, 10.03, 18.16], [4.02, 11.68, 19.27], [4.02, 16.98, 19.44], [2.01, 18.39, 20.65], [2.01, 14.05, 21.64], [0.0, 15.45, 22.85], [4.02, 10.73, 23.03], [2.01, 12.38, 24.13], [2.01, 17.61, 24.4], [4.02, 14.23, 25.19], [0.0, 19.46, 25.46], [2.01, 11.09, 26.57], [2.01, 16.39, 26.75], [0.0, 17.8, 27.95], [4.02, 13.45, 28.95], [2.01, 14.84, 30.03], [2.09, 9.85, 31.1], [0.06, 11.77, 31.61], [4.02, 16.9, 31.83], [2.05, 13.74, 32.47], [2.0, 18.66, 32.13], [1.84, 11.52, 35.04], [1.78, 15.3, 35.29], [3.8, 17.87, 35.26], [3.8, 13.55, 46.79], [1.79, 15.56, 46.76], [1.79, 13.55, 44.84], [3.8, 15.56, 44.84], [3.8, 13.55, 42.87], [1.79, 15.56, 42.83], [1.79, 13.53, 40.89], [3.8, 15.55, 40.92], [3.8, 13.62, 38.91], [1.79, 15.52, 38.93], [1.79, 13.54, 36.93], [3.8, 15.52, 36.69], [3.8, 9.54, 46.79], [1.79, 11.55, 46.76], [1.79, 9.54, 44.84], [3.8, 11.55, 44.84], [3.8, 9.54, 42.87], [1.79, 11.55, 42.83], [1.78, 9.53, 40.89], [3.79, 11.54, 40.86], [3.79, 9.45, 38.92], [1.78, 11.5, 38.93], [1.78, 9.57, 36.91], [3.78, 11.57, 37.02], [3.8, 5.54, 46.79], [1.79, 7.54, 46.76], [1.79, 5.54, 44.84], [3.8, 7.54, 44.84], [3.8, 5.53, 42.87], [1.79, 7.54, 42.83], [1.79, 5.55, 40.87], [3.8, 7.53, 40.9], [3.8, 5.59, 38.87], [1.78, 7.54, 38.82], [1.79, 5.51, 36.75], [3.8, 7.46, 36.68], [3.8, 1.53, 46.79], [1.79, 3.53, 46.76], [1.79, 1.53, 44.84], [3.8, 3.53, 44.84], [3.8, 1.53, 42.87], [1.79, 3.53, 42.83], [1.79, 1.54, 40.9], [3.8, 3.56, 40.89], [3.8, 1.57, 38.98], [1.79, 3.59, 38.9], [1.79, 1.57, 36.98], [3.8, 3.53, 36.97], [3.8, 17.56, 46.79], [1.79, 19.57, 46.76], [1.79, 17.56, 44.84], [3.8, 19.57, 44.84], [3.8, 17.56, 42.87], [1.79, 19.56, 42.83], [1.79, 17.56, 40.88], [3.8, 19.56, 40.89], [3.8, 17.49, 38.91], [1.79, 19.57, 38.95], [1.79, 17.49, 36.93], [3.8, 19.62, 37.11]], "relaxed_positions_A": [[2.01, 5.13, 6.97], [4.02, 6.5, 8.17], [4.01, 1.83, 8.38], [2.0, 3.48, 9.51], [2.0, 8.78, 9.82], [4.02, 5.36, 10.53], [4.01, 0.61, 10.85], [2.0, 2.27, 11.97], [2.01, 7.55, 12.14], [0.0, 8.96, 13.35], [4.02, 4.61, 14.34], [2.01, 6.02, 15.55], [2.01, 1.3, 15.72], [4.02, 2.95, 16.83], [4.02, 8.18, 17.1], [2.01, 4.8, 17.89], [2.01, 0.01, 18.16], [4.02, 1.66, 19.27], [4.02, 6.96, 19.44], [2.01, 8.37, 20.65], [2.01, 4.02, 21.64], [0.0, 5.43, 22.85], [4.02, 0.71, 23.03], [2.01, 2.36, 24.13], [2.01, 7.59, 24.4], [4.02, 4.21, 25.19], [0.0, 9.44, 25.46], [2.01, 1.07, 26.57], [2.01, 6.37, 26.75], [0.0, 7.78, 27.95], [4.02, 3.43, 28.95], [1.96, 5.19, 30.67], [2.0, -0.01, 29.89], [3.97, 1.91, 31.04], [3.99, 6.64, 31.87], [1.98, 3.37, 32.54], [3.62, 10.18, 33.4], [3.81, 1.52, 35.25], [3.79, 5.33, 35.29], [1.78, 7.72, 34.92], [2.01, 15.15, 6.97], [4.02, 16.53, 8.17], [4.01, 11.85, 8.38], [2.0, 13.51, 9.51], [2.0, 18.8, 9.82], [4.02, 15.39, 10.53], [4.01, 10.63, 10.85], [2.0, 12.29, 11.97], [2.01, 17.58, 12.14], [0.0, 18.98, 13.35], [4.02, 14.64, 14.34], [2.01, 16.04, 15.55], [2.01, 11.32, 15.72], [4.02, 12.97, 16.83], [4.02, 18.2, 17.1], [2.01, 14.82, 17.89], [2.01, 10.03, 18.16], [4.02, 11.68, 19.27], [4.02, 16.98, 19.44], [2.01, 18.39, 20.65], [2.01, 14.05, 21.64], [0.0, 15.45, 22.85], [4.02, 10.73, 23.03], [2.01, 12.38, 24.13], [2.01, 17.61, 24.4], [4.02, 14.23, 25.19], [0.0, 19.46, 25.46], [2.01, 11.09, 26.57], [2.01, 16.39, 26.75], [0.0, 17.8, 27.95], [4.02, 13.45, 28.95], [2.02, 14.86, 30.02], [2.06, 9.87, 31.03], [0.03, 11.78, 31.59], [4.06, 16.89, 31.82], [2.04, 13.74, 32.45], [2.03, 18.69, 32.12], [1.83, 11.43, 35.02], [1.77, 15.24, 35.29], [3.77, 17.76, 35.27], [3.8, 13.57, 46.79], [1.78, 15.58, 46.76], [1.78, 13.57, 44.85], [3.8, 15.58, 44.85], [3.79, 13.57, 42.87], [1.78, 15.58, 42.83], [1.79, 13.54, 40.89], [3.8, 15.58, 40.92], [3.8, 13.63, 38.92], [1.78, 15.53, 38.92], [1.78, 13.5, 36.93], [3.79, 15.5, 36.72], [3.8, 9.56, 46.79], [1.78, 11.57, 46.76], [1.78, 9.56, 44.85], [3.8, 11.57, 44.85], [3.79, 9.56, 42.87], [1.78, 11.57, 42.83], [1.78, 9.55, 40.88], [3.79, 11.56, 40.86], [3.79, 9.46, 38.89], [1.77, 11.5, 38.92], [1.77, 9.56, 36.92], [3.77, 11.56, 37.02], [3.8, 5.56, 46.79], [1.78, 7.56, 46.76], [1.78, 5.56, 44.85], [3.8, 7.56, 44.85], [3.79, 5.55, 42.87], [1.78, 7.56, 42.83], [1.78, 5.57, 40.88], [3.79, 7.55, 40.89], [3.79, 5.59, 38.89], [1.78, 7.53, 38.84], [1.78, 5.51, 36.79], [3.79, 7.47, 36.72], [3.8, 1.55, 46.79], [1.78, 3.55, 46.76], [1.78, 1.55, 44.85], [3.8, 3.55, 44.85], [3.79, 1.54, 42.87], [1.78, 3.55, 42.83], [1.78, 1.55, 40.9], [3.8, 3.58, 40.89], [3.8, 1.58, 38.97], [1.79, 3.6, 38.9], [1.79, 1.58, 36.97], [3.8, 3.55, 36.95], [3.8, 17.58, 46.79], [1.78, 19.59, 46.76], [1.78, 17.58, 44.85], [3.8, 19.59, 44.85], [3.79, 17.58, 42.87], [1.78, 19.58, 42.83], [1.78, 17.58, 40.9], [3.79, 19.58, 40.9], [3.79, 17.53, 38.94], [1.78, 19.58, 38.95], [1.77, 17.53, 36.98], [3.79, 19.62, 37.08]], "largest_force_eV_per_A": 0.018}, "notes_on_the_results": {"known_limit": "The crystals have begun to react or mix, which the values include, where atoms have lost at least half of their shortest bonds to their own crystal and are bonded to the other: 1 Te of As₂Te₃ (from As to Pd). Against measurements of liquid metals on crystals with a gap, this method's works of separation did worse than predicting no change. They are those of ideal, clean faces, and can be many times the measured ones, above all on diamond, SiC and nitrides. Our DFT code often warns that a k-mesh, which is shifted off Γ, lacks the crystal's symmetry. For 107 bulk crystals with that warning, the HSE06 gaps were within 0.1 eV of VASP's. Its effect on the slabs is untested.", "warnings": ["The Fermi level has reached r²SCAN's own valence band, whose carriers hold it back, so the barriers are less sure. The edges are read just behind the relaxed atoms.", "The joined cell has rearranged, moving an atom of Te in As₂Te₃ by 2.4 Å, and another search could end elsewhere."]}, "run_times": ["structure search with the learned potential PET-MAD and D3 (140 atoms): 491 s on 16 vCPUs (AMD EPYC).", "r²SCAN+rVV10 potentials and edges of a bulk crystal in our DFT code (10 atoms): 6 s on 16 vCPUs (AMD EPYC).", "HSE06 band edges of a bulk crystal in our DFT code (10 atoms): 19 s on 16 vCPUs (AMD EPYC).", "r²SCAN+rVV10 relaxation of a slab in our DFT code, 3 runs (60 to 140 atoms): 63 to 941 s each on 16 vCPUs (AMD EPYC).", "r²SCAN+rVV10 single point of a slab in our DFT code, 3 runs (60 to 140 atoms): 43 to 464 s each on 16 vCPUs (AMD EPYC, Intel Xeon)."]}